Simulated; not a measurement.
{"material": "Mg2Cu3Si", "structure_type": "space group P6_3/mmc", "space_group": "P6_3/mmc (194)", "method": "Plane-wave PAW DFT, on a perfect, fully ordered crystal. r²SCAN, PBEsol and RPBE each relaxed it at 0 K within its space group, and searched its primitive cell for a lower electronic or magnetic state. Each keeps its own lattice. The main method is r²SCAN, whose lattice and moments any further method takes, with no such search. Spin–orbit coupling is left out unless it's named. The values are thermal means at 295 K over the interpolated bands' Fermi surface, of both spins. ρλ is the resistivity times the mean free path if every state has the same path, and at equal specularity and reflection a lower one usually means that walls and grain boundaries cost less. Its mean is that of the mean conductivity. The ballistic conductance is per area of the named plane. Sheets are counted in the double-zone scheme where the space group sticks bands together. A separate HSE06 run did search for a lower state, and the doubts give its result. These values have no lab check of their own.", "conventional_cell_by_method": {"r²SCAN": {"a_A": 4.9745, "c_A": 7.8202}, "PBEsol": {"a_A": 4.9644, "c_A": 7.796}, "RPBE": {"a_A": 5.0837, "c_A": 7.972}}, "primitive_cell_in_r²SCAN": {"vectors_A": [[4.9745, 0.0, 0.0], [-2.4872, 4.308, 0.0], [0.0, 0.0, 7.8202]], "fractional_sites": [["Mg", 0.3333, 0.6667, 0.0609], ["Mg", 0.6667, 0.3333, 0.5609], ["Mg", 0.6667, 0.3333, 0.9391], ["Mg", 0.3333, 0.6667, 0.4391], ["Cu", 0.8317, 0.6634, 0.25], ["Cu", 0.3366, 0.1683, 0.25], ["Cu", 0.8317, 0.1683, 0.25], ["Cu", 0.1683, 0.3366, 0.75], ["Cu", 0.6634, 0.8317, 0.75], ["Cu", 0.1683, 0.8317, 0.75], ["Si", 0.0, 0.0, 0.0], ["Si", 0.0, 0.0, 0.5]]}, "by_method": {"r²SCAN": {"rho_lambda_1e-16_ohm_m2": {"along a": 20.6, "along c": 9.29, "mean": 14.7}, "ballistic_conductance_1e15_S_m2": {"(0001)": 0.655, "(10-10)": 0.397, "(11-20)": 0.414, "(10-11)": 0.484, "mean over all planes": 0.512}, "area_of_both_spins_per_A2": 20.9, "mean_speed_1e5_m_s": 8.82, "states_per_eV_and_atom": 0.211}, "PBEsol": {"rho_lambda_1e-16_ohm_m2": {"along a": 20.3, "along c": 9.19, "mean": 14.5}, "ballistic_conductance_1e15_S_m2": {"(0001)": 0.663, "(10-10)": 0.403, "(11-20)": 0.421, "(10-11)": 0.49, "mean over all planes": 0.519}, "area_of_both_spins_per_A2": 21.1, "mean_speed_1e5_m_s": 8.51, "states_per_eV_and_atom": 0.221}, "RPBE": {"rho_lambda_1e-16_ohm_m2": {"along a": 21.4, "along c": 9.76, "mean": 15.3}, "ballistic_conductance_1e15_S_m2": {"(0001)": 0.625, "(10-10)": 0.383, "(11-20)": 0.397, "(10-11)": 0.465, "mean over all planes": 0.49}, "area_of_both_spins_per_A2": 20.0, "mean_speed_1e5_m_s": 8.3, "states_per_eV_and_atom": 0.23}, "r²SCAN with spin–orbit coupling": {"rho_lambda_1e-16_ohm_m2": {"along a": 20.7, "along c": 9.32, "mean": 14.7}, "ballistic_conductance_1e15_S_m2": {"(0001)": 0.654, "(10-10)": 0.396, "(11-20)": 0.413, "(10-11)": 0.483, "mean over all planes": 0.51}, "area_of_both_spins_per_A2": 20.8, "mean_speed_1e5_m_s": 8.8, "states_per_eV_and_atom": 0.211}, "LAK": {"rho_lambda_1e-16_ohm_m2": {"along a": 20.6, "along c": 9.31, "mean": 14.7}, "ballistic_conductance_1e15_S_m2": {"(0001)": 0.654, "(10-10)": 0.397, "(11-20)": 0.415, "(10-11)": 0.484, "mean over all planes": 0.512}, "area_of_both_spins_per_A2": 20.9, "mean_speed_1e5_m_s": 8.8, "states_per_eV_and_atom": 0.211}, "TASK": {"rho_lambda_1e-16_ohm_m2": {"along a": 21.2, "along c": 9.32, "mean": 14.9}, "ballistic_conductance_1e15_S_m2": {"(0001)": 0.653, "(10-10)": 0.386, "(11-20)": 0.405, "(10-11)": 0.476, "mean over all planes": 0.504}, "area_of_both_spins_per_A2": 20.5, "mean_speed_1e5_m_s": 9.09, "states_per_eV_and_atom": 0.201}, "HSE06": {"rho_lambda_1e-16_ohm_m2": {"along a": 21.2, "along c": 9.49, "mean": 15.0}, "ballistic_conductance_1e15_S_m2": {"(0001)": 0.635, "(10-10)": 0.386, "(11-20)": 0.399, "(10-11)": 0.475, "mean over all planes": 0.499}, "area_of_both_spins_per_A2": 20.4, "mean_speed_1e5_m_s": 10.1, "states_per_eV_and_atom": 0.182}}, "mean_rho_lambda": {"range_across_methods_as_percent_of_their_mean": 5.6, "over_copper's_in_the_same_functional": {"r²SCAN": 2.23, "PBEsol": 2.22, "RPBE": 2.21, "r²SCAN with spin–orbit coupling": 2.23, "LAK": 2.22, "TASK": 2.26, "HSE06": 2.28}}, "sheets_in_r²SCAN_at_0_K_with_at_least_1_percent_of_the_area": [{"copies": 1, "form": "open", "percent_of_the_area": 30.0, "mean_speed_1e5_m_s": 8.58}, {"copies": 1, "form": "closed, around electrons", "percent_of_the_area": 21.0, "mean_speed_1e5_m_s": 8.26}, {"copies": 2, "form": "open", "percent_of_the_area": 41.0, "mean_speed_1e5_m_s": 8.78}, {"copies": 2, "form": "closed, around holes", "percent_of_the_area": 9.0, "mean_speed_1e5_m_s": 10.7}], "percent_of_the_projected_states_within_0.1_eV_of_the_Fermi_level_in_r²SCAN": {"Mg s": 8, "Mg p": 12, "Cu s": 8, "Cu p": 19, "Cu d": 19, "Si s": 2, "Si p": 32}, "notes_on_the_results": {"doubts": ["In HSE06 the program warned of a possible lower state, with a gap or unpaired spins, though true metals can get that warning too. A search of the primitive cell found none."]}, "run_times": ["r²SCAN relaxation of the crystal, with a search for lower electronic states, in the DFT code (12 atoms): 87 s on 32 vCPUs (Intel Xeon).", "PBEsol relaxation of the crystal, with a search for lower electronic states, in the DFT code (12 atoms): 83 s on 32 vCPUs (AMD EPYC 9755).", "RPBE relaxation of the crystal, with a search for lower electronic states, in the DFT code (12 atoms): 84 s on 32 vCPUs (AMD EPYC 9755).", "r²SCAN Fermi surface, in the DFT code (12 atoms): 38 s on 16 vCPUs (Intel Xeon).", "PBEsol Fermi surface, in the DFT code (12 atoms): 25 s on 16 vCPUs (AMD EPYC 9755).", "RPBE Fermi surface, in the DFT code (12 atoms): 18 s on 16 vCPUs (Intel Xeon).", "r²SCAN with spin–orbit coupling Fermi surface, in the DFT code (12 atoms): 74 s on 16 vCPUs (Intel Xeon).", "LAK Fermi surface, in the DFT code (12 atoms): 34 s on 16 vCPUs (Intel Xeon).", "TASK Fermi surface, in the DFT code (12 atoms): 17 s on 16 vCPUs (AMD EPYC).", "HSE06 Fermi surface, in the DFT code (12 atoms): 157 s on 16 vCPUs (Intel Xeon Platinum 8488C).", "HSE06 Fermi surface after a search for lower electronic states, in the DFT code (12 atoms): 354 s on 16 vCPUs (AMD EPYC)."]}